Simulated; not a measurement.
{"formula": "LuB12H12", "space_group": "C2/c", "property": "band gap", "method": {"name": "HSE06, without phonons or spin–orbit coupling", "program": "dft", "known_error": "We have no test on such magnets, and in our tests on 44 magnetic insulators of 3d metals HSE06 missed the measured gap by 0.7 eV on average."}, "notes": ["HSE06's band edges were sought on its k-mesh, at points where the ground state's bands lie at or near their edges, and where its own levels pointed to a narrower gap. So a place that symmetry doesn't fix is usually taken from those bands, and is only rough.", "Coordinates of k are in the reciprocal axes of the conventional cell.", "The remaining notes are on the crystal's structure and ground state.", "r²SCAN can choose the wrong magnetic order, or give one to a crystal that really has none."], "caution": "The crystal's structure or ground state is in some doubt; see the notes after the results.", "values": {"band_gap_eV": 1.38, "gap_type": "indirect", "valence_top_at": "near k = (0.57, 0, −0.01)", "conduction_bottom_at": "zone-boundary point k = (0, 0, 0.5)", "least_direct_gap_eV": 1.63, "least_direct_gap_at": "near k = (0.46, 0, −0.38)", "sizes_of_the_largest_moments_within_atomic_spheres_μB": {"Lu": 0.18}}, "structure": {"cell": {"a": 6.569, "b": 12.151, "c": 12.526, "beta": 91.61}, "sites": [["Lu", "4e", 0, 0.1944, 0.25], ["B", "8f", 0.0422, 0.1386, 0.8857], ["B", "8f", 0.0881, 0.0211, 0.8045], ["B", "8f", 0.09, 0.2565, 0.8046], ["B", "8f", 0.1616, 0.211, 0.6767], ["B", "8f", 0.1648, 0.0655, 0.6751], ["B", "8f", 0.2416, 0.1385, 0.7932], ["H", "8f", 0.0749, 0.1392, -0.0206], ["H", "8f", 0.0857, 0.3585, 0.1717], ["H", "8f", 0.155, 0.0614, 0.3468], ["H", "8f", 0.1652, 0.3386, 0.8426], ["H", "8f", 0.2176, 0.4841, 0.3765], ["H", "8f", 0.2166, 0.2398, 0.3782]], "relaxed_in": "r²SCAN", "starting_structure": "a guess, made by putting other elements into another crystal's structure, and relaxing or resizing it with learned potentials"}, "ground_state": {"method": "r²SCAN", "program": "dft", "energy_above_hull_meV_per_atom": 0, "band_gap_eV": 1.0, "magnetic_order": "antiferromagnetic"}, "notes_on_the_results": {"notes": ["The remaining notes are on the crystal's structure and ground state.", "The crystal's relaxation moved far from the starting structure."]}, "run_times": {"this_property": ["HSE06 single point with band energies (50 atoms, 24 k-points, bands at 6 k-points, spin-polarised): 98 s on 32 vCPUs (Intel Xeon)."]}}